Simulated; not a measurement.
{"property": "how strain changes a point defect's energies", "host": "monoclinic HfO2", "formula": "HfO2", "defect": "In on a site of Hf paired with a vacancy of O", "symbol": "In_Hf–v_O", "method": "Plane-wave PAW DFT, in a supercell of 144 sites with one k-point away from Γ, Gaussian smearing of 0.01 eV and no symmetry, at 0 K and without vibrations, dispersion or spin–orbit coupling. Each charge starts from its own lowest site, structure and spin, which a search of many sites, rebonded shapes and random moves had found in r²SCAN and HSE06, without strain and with an older build. HSE06 relaxed the atoms to 0.005 eV/Å without strain, and to 0.01 at each strain of the series. DD-r²SCAN, r²SCAN and HSEsol each moved the atoms again, without strain. Each method has its own lattice and elastic constants, and its cutoff's middle is 510 eV in HSE06, 570 eV in DD-r²SCAN, 570 eV in r²SCAN and 570 eV in HSEsol. DD-r²SCAN is a dielectric-dependent global hybrid on r²SCAN, whose 22.0% of exact exchange is the inverse of r²SCAN's optical permittivity. Each relaxed cell was searched for lower electronic states, with an open shell's net spin held. A strained one starts from the unstrained structure and magnetic order, so another form may come lower under strain. Dipoles come from the stress less the perfect supercell's, averaged over the defect's own symmetry. Charged formation energies have Kumagai and Oba's correction, with r²SCAN's static permittivity and its slope in the strain. Their dipoles take the band edge's own slope, in place of the program's estimated offset.", "known_error": "Against measurements, and as a share of their mean size, HSE06 missed the volumes of 12 dopants in Si, Ge, GaAs and diamond by 20% on average, the pressure shifts of 16 levels in Si, Ge, GaAs and InP by 19%, and the traceless dipoles of 6 defects in Si and diamond by 26%, with every clear sign right. Most of those levels' shifts are largely the band's own. No other host was checked, and so no oxide or nitride.", "definitions": "Strain and stress are positive in tension. The conventional cell's a lies along x and its b in the plane of x and y, and tensors are listed as xx, yy, zz, yz, xz and xy. The elastic dipole is minus the formation energy's slope in the strain, with the atoms' chemical potentials fixed. The relaxation volume is that energy's slope in the pressure, where 1 Å³ is 6.24 meV/GPa. It's the crystal's change of volume at a fixed number of sites. An atom's listed neighbours are only its nearest, and may leave out bonds that are over about a tenth longer. So these volumes and the series leave out the new site that a vacancy's atom may take elsewhere, which its formation volume and enthalpy would include. A charged defect's values depend on where its electrons go, and have the Fermi level tied to the valence band's top unless they name the conduction band. Where a strain splits either edge, dipoles and slopes take its mean, while the series takes the highest valence state and the lowest conduction one. Under biaxial strain the crystal is a film on the named plane with a free face, and under uniaxial stress a bar along the named direction with free sides, both by linear elasticity. The values hold only for the printed form and its copies under the host's symmetry. Any form on an unlike site or along an unlike bond wasn't strained, though it can lie close in energy and have slopes of the other sign.", "notes": ["By the search it can also take the charge -3 and -2, at which it wasn't strained.", "All the methods share a supercell and k-point that needn't have the host's symmetry. Where an unpaired electron has nearly equal orbitals to choose from, that can pick one or turn the dipole.", "r²SCAN has no value for the charge +2, since a carrier spread over the supercell."], "host_crystal": {"space_group": "P2_1/c", "a_b_c_Å": {"HSE06": [5.127, 5.174, 5.302], "DD-r²SCAN": [5.102, 5.164, 5.274], "r²SCAN": [5.113, 5.182, 5.295], "HSEsol": [5.083, 5.153, 5.247]}, "β_in_HSE06_degrees": 99.6, "volume_per_atom_Å3": {"HSE06": 11.56, "DD-r²SCAN": 11.42, "r²SCAN": 11.53, "HSEsol": 11.3}, "bulk_modulus_GPa": {"HSE06": 209, "DD-r²SCAN": 202, "r²SCAN": 195, "HSEsol": 197}, "elastic_constants_in_HSE06_GPa": {"C11": 358, "C12": 180, "C13": 107, "C15": 45, "C22": 421, "C23": 174, "C25": -9, "C33": 305, "C35": 2, "C44": 97, "C46": -11, "C55": 101, "C66": 141}, "band_gap_eV": {"HSE06": 5.72, "DD-r²SCAN": 6.59, "r²SCAN": 4.59, "HSEsol": 5.64}, "gap_under_pressure_meV_per_GPa": {"HSE06": 0.4, "DD-r²SCAN": 7.8, "r²SCAN": 5.4, "HSEsol": 11.3}, "dipole_to_add_per_unit_charge_for_the_conduction_band_in_HSE06_eV": [0.9, 1.7, -2.1, 0.0, -2.7, 0.0]}, "states": [{"charge": 2, "net_spin_μB": 1, "structure_in_HSE06": {"point_group_within_0.04_Å": "1", "in_words": "One In has 6 O at 2.09 to 2.22 Å, and lies 0.23 Å from a site of Hf, which in the perfect crystal has 7 neighbours at a mean 2.15 Å. A site of O, which in the perfect crystal has 3 neighbours at a mean 2.08 Å, is empty, with 1 In at 2.23 Å and 2 Hf at 2.27 to 2.29 Å from its middle. The host's other largest moves are O by 0.40 Å and O by 0.35 Å. The largest moments, in μB, are 0.73 on O.", "nearest_atoms_Å": ["In 0.98 0.53 0.14", "O 1.46 -0.93 1.56", "O -0.07 1.23 -1.55", "O -2.90 -0.94 -0.93", "O 2.42 1.72 -0.90", "O 1.89 -1.02 -1.09", "O -0.61 1.77 0.99", "O 1.90 1.66 1.81", "Hf -2.26 -2.20 0.67", "Hf -1.73 0.23 -2.17"]}, "Bader_charges_and_volumes_in_HSE06": "In +2.00 e and 12.4 Å³; the perfect host's Hf +2.77 e and 9.8 Å³; the perfect host's O -1.39 e and 12.5 Å³", "elastic_dipole_eV": {"HSE06": [2.7, 4.0, 4.7, 1.4, 1.6, 2.2], "DD-r²SCAN": [2.1, 4.0, 3.9, 1.5, 1.8, 1.9], "HSEsol": [1.8, 4.1, 2.5, 1.2, 2.2, 2.6]}, "relaxation_volume_Å3": {"HSE06": 2.7, "DD-r²SCAN": 2.2, "HSEsol": 1.3}, "relaxation_volume_with_the_Fermi_level_at_the_conduction_band_Å3": {"HSE06": 2.8, "DD-r²SCAN": 4.7, "HSEsol": 5.0}, "slopes_of_the_formation_energy": {"meV_per_%_of_biaxial_strain": {"(0 0 1)": {"HSE06": -17, "DD-r²SCAN": -19, "HSEsol": -30}}, "meV_per_%_of_strain_under_uniaxial_stress": {"[1 0 0]": {"HSE06": 3, "DD-r²SCAN": 7, "HSEsol": 12}}}}, {"charge": 1, "net_spin_μB": 0, "structure_in_HSE06": {"point_group_within_0.1_Å": "1", "in_words": "One In has 6 O at 2.09 to 2.25 Å, and lies 0.15 Å from a site of Hf, which in the perfect crystal has 7 neighbours at a mean 2.15 Å. A site of O, which in the perfect crystal has 3 neighbours at a mean 2.08 Å, is empty, with 1 In at 2.20 Å and 2 Hf at 2.27 to 2.30 Å from its middle. The host's other largest moves are O by 0.39 Å.", "nearest_atoms_Å": ["In 0.94 0.56 0.15", "O -0.44 1.93 0.91", "O 1.47 -0.94 1.55", "O -2.88 -0.99 -0.94", "O 0.01 1.12 -1.70", "O 2.45 1.69 -0.90", "O 1.91 -1.05 -1.08", "O 1.99 1.62 1.83", "Hf -2.23 -2.24 0.67", "Hf -1.69 0.19 -2.19"]}, "Bader_charges_and_volumes_in_HSE06": "In +1.99 e and 12.7 Å³", "elastic_dipole_eV": {"HSE06": [0.8, 2.5, 3.6, 0.1, 0.5, 3.5], "DD-r²SCAN": [0.3, 2.2, 2.7, 0.1, 0.7, 3.6], "r²SCAN": [0.8, 2.7, 3.0, 0.1, 0.6, 3.2], "HSEsol": [0.2, 2.5, 2.7, 0.0, 0.8, 3.5]}, "relaxation_volume_Å3": {"HSE06": 1.7, "DD-r²SCAN": 1.2, "r²SCAN": 1.6, "HSEsol": 1.1}, "relaxation_volume_with_the_Fermi_level_at_the_conduction_band_Å3": {"HSE06": 1.8, "DD-r²SCAN": 2.5, "r²SCAN": 2.5, "HSEsol": 2.9}, "slopes_of_the_formation_energy": {"meV_per_%_of_biaxial_strain": {"(0 0 1)": {"HSE06": 2, "DD-r²SCAN": 3, "r²SCAN": -4, "HSEsol": 0}}, "meV_per_%_of_strain_under_uniaxial_stress": {"[1 0 0]": {"HSE06": 9, "DD-r²SCAN": 11, "r²SCAN": 8, "HSEsol": 14}}}}, {"charge": -1, "net_spin_μB": 0, "structure_in_HSE06": {"point_group_within_0.1_Å": "1", "in_words": "One In has 4 O at 2.17 to 2.46 Å and 1 Hf at 2.94 Å, and lies 0.80 Å from a site of Hf, which in the perfect crystal has 7 neighbours at a mean 2.15 Å. A site of O, which in the perfect crystal has 3 neighbours at a mean 2.08 Å, is empty, with 1 In at 1.27 Å and 2 Hf at 2.11 to 2.24 Å from its middle.", "nearest_atoms_Å": ["In 0.54 0.31 0.15", "Hf -1.75 -1.87 0.58", "O 0.01 2.28 0.87", "O 1.86 -0.72 1.59", "Hf -1.28 0.39 -2.15", "O 0.41 1.42 -1.89", "O 2.32 -0.84 -1.09"]}, "Bader_charges_and_volumes_in_HSE06": "In +0.96 e and 19.1 Å³", "elastic_dipole_eV": {"HSE06": [2.5, 0.7, 1.1, -0.7, 0.9, 0.1], "DD-r²SCAN": [2.2, 0.0, 1.7, -0.7, 0.9, 0.1], "r²SCAN": [2.4, 0.6, 1.5, -0.8, 1.0, 0.0], "HSEsol": [2.6, -0.4, 2.5, -0.7, 0.9, 0.2]}, "relaxation_volume_Å3": {"HSE06": 1.1, "DD-r²SCAN": 1.3, "r²SCAN": 1.3, "HSEsol": 1.7}, "relaxation_volume_with_the_Fermi_level_at_the_conduction_band_Å3": {"HSE06": 1.0, "DD-r²SCAN": 0.0, "r²SCAN": 0.4, "HSEsol": -0.1}, "slopes_of_the_formation_energy": {"meV_per_%_of_biaxial_strain": {"(0 0 1)": {"HSE06": -19, "DD-r²SCAN": -3, "r²SCAN": -12, "HSEsol": 4}}, "meV_per_%_of_strain_under_uniaxial_stress": {"[1 0 0]": {"HSE06": -16, "DD-r²SCAN": -17, "r²SCAN": -15, "HSEsol": -21}}}}], "levels": [{"transition": "(+2/+1)", "above_the_valence_band_eV": {"HSE06": 0.24, "DD-r²SCAN": 0.71, "HSEsol": 0.18}, "growth_of_its_distance_from_the_valence_band_meV_per_GPa": {"HSE06": -6, "DD-r²SCAN": -6, "HSEsol": -1}, "growth_of_its_distance_from_the_conduction_band_meV_per_GPa": {"HSE06": 6, "DD-r²SCAN": 14, "HSEsol": 13}}, {"transition": "(+1/-1)", "above_the_valence_band_eV": {"HSE06": 3.53, "DD-r²SCAN": 4.02, "r²SCAN": 2.74, "HSEsol": 3.54}, "growth_of_its_distance_from_the_valence_band_meV_per_GPa": {"HSE06": -2, "DD-r²SCAN": 0, "r²SCAN": -1, "HSEsol": 2}, "growth_of_its_distance_from_the_conduction_band_meV_per_GPa": {"HSE06": 2, "DD-r²SCAN": 8, "r²SCAN": 6, "HSEsol": 9}}], "agreement_of_the_methods": "Each of the defect's volumes and slopes has 3 to 4 methods. Of the 14 that aren't close to zero, they differ on the sign of 2 (the volume of the charge -1 at the conduction band and the biaxial slope for the charge -1 on (0 0 1)), and their range is a median 47% of the largest size. They differ on the order of the charges' volumes.", "series_in_HSE06": {"hydrostatic_pressure": {"volume_change_%": [-1.5, 0.0, 1.5], "pressure_GPa": [3.05, 0.0, -3.16], "band_gap_eV": [5.732, 5.718, 5.723], "charge_+2": {"change_in_formation_energy_meV": [43, 0, -66], "the_same_at_the_conduction_band_meV": [70, 0, -56], "mean_distance_from_In_to_its_6_nearest_O_Å": [2.145, 2.155, 2.166], "mean_distance_from_an_empty_site_of_O_to_its_neighbours_Å": [2.249, 2.263, 2.279]}, "charge_+1": {"change_in_formation_energy_meV": [27, 0, -42], "the_same_at_the_conduction_band_meV": [41, 0, -38], "mean_distance_from_In_to_its_6_nearest_O_Å": [2.158, 2.168, 2.179], "mean_distance_from_an_empty_site_of_O_to_its_neighbours_Å": [2.245, 2.259, 2.275]}, "charge_-1": {"change_in_formation_energy_meV": [23, 0, -23], "mean_distance_from_In_to_its_3_nearest_O_Å": [2.228, 2.236, 2.247], "mean_distance_from_an_empty_site_of_O_to_its_neighbours_Å": [1.867, 1.874, 1.885]}, "(+2/+1)_above_the_valence_band_eV": [0.229, 0.245, 0.268], "(+1/-1)_above_the_valence_band_eV": [3.531, 3.533, 3.543]}, "biaxial_strain_on_(0 0 1)": {"strain_%": [-2.0, -1.0, 0.0, 1.0, 2.0], "stress_GPa": [-8.91, -4.41, 0.0, 4.24, 8.28], "volume_change_per_unit_strain": 1.08, "band_gap_eV": [5.882, 5.782, 5.718, 5.67, 5.63], "rise_of_the_valence_top_beyond_its_mean_slope_meV": [-37, -8, 0, -7, -28], "charge_+2": {"change_in_formation_energy_meV": [-73, -6, 0, -40, -122], "the_same_at_the_conduction_band_meV": [255, 121, 0, -137, -298], "mean_distance_from_In_to_its_6_nearest_O_Å": [2.142, 2.148, 2.155, 2.162, 2.17], "mean_distance_from_an_empty_site_of_O_to_its_neighbours_Å": [2.233, 2.248, 2.263, 2.278, 2.292]}, "charge_+1": {"change_in_formation_energy_meV": [-72, -18, 0, -14, -57], "the_same_at_the_conduction_band_meV": [92, 46, 0, -62, -145], "mean_distance_from_In_to_its_6_nearest_O_Å": [2.156, 2.162, 2.168, 2.175, 2.183], "mean_distance_from_an_empty_site_of_O_to_its_neighbours_Å": [2.229, 2.243, 2.259, 2.275, 2.29]}, "charge_-1": {"change_in_formation_energy_meV": [35, 16, 0, -24, -61], "mean_distance_from_In_to_its_3_nearest_O_Å": [2.208, 2.221, 2.236, 2.25, 2.265], "mean_distance_from_an_empty_site_of_O_to_its_neighbours_Å": [1.848, 1.86, 1.874, 1.89, 1.908]}, "(+2/+1)_above_the_valence_band_eV": [0.246, 0.233, 0.245, 0.271, 0.31], "(+1/-1)_above_the_valence_band_eV": [3.587, 3.551, 3.533, 3.528, 3.531]}, "uniaxial_stress_along_[1 0 0]": {"strain_%": [-1.0, 0.0, 1.0], "stress_GPa": [-2.48, 0.0, 2.59], "volume_change_per_unit_strain": 0.49, "band_gap_eV": [5.737, 5.718, 5.7], "charge_+2": {"change_in_formation_energy_meV": [-5, 0, -4], "the_same_at_the_conduction_band_meV": [32, 0, -40], "mean_distance_from_In_to_its_6_nearest_O_Å": [2.153, 2.155, 2.157], "mean_distance_from_an_empty_site_of_O_to_its_neighbours_Å": [2.259, 2.263, 2.267]}, "charge_+1": {"change_in_formation_energy_meV": [-11, 0, 5], "the_same_at_the_conduction_band_meV": [8, 0, -14], "mean_distance_from_In_to_its_6_nearest_O_Å": [2.167, 2.168, 2.17], "mean_distance_from_an_empty_site_of_O_to_its_neighbours_Å": [2.255, 2.259, 2.264]}, "charge_-1": {"change_in_formation_energy_meV": [13, 0, -19], "mean_distance_from_In_to_its_3_nearest_O_Å": [2.239, 2.236, 2.233], "mean_distance_from_an_empty_site_of_O_to_its_neighbours_Å": [1.875, 1.874, 1.874]}, "(+2/+1)_above_the_valence_band_eV": [0.239, 0.245, 0.254], "(+1/-1)_above_the_valence_band_eV": [3.545, 3.533, 3.521]}}, "run_times": ["HSE06 relaxation and search for lower states of the perfect supercell, in the DFT code (144 atoms): 42 s on one H200.", "HSE06 relaxation and search for lower states, in the DFT code, 3 runs (143 atoms): 41 to 51 s each on one H100.", "HSE06 relaxations and searches for lower states under strain of the perfect supercell, in the DFT code, 2 runs (144 atoms): 76 to 92 s each on one H200.", "HSE06 relaxations and searches for lower states under strain of the perfect supercell, in the DFT code (144 atoms): 138 s on one H100.", "HSE06 relaxations and searches for lower states under strain, in the DFT code, 3 runs (143 atoms): 278 to 305 s each on one H100.", "DD-r²SCAN relaxation and search for lower states of the perfect supercell, in the DFT code (144 atoms): 56 s on one H200.", "DD-r²SCAN relaxation and search for lower states, in the DFT code, 3 runs (143 atoms): 55 to 61 s each on one H100.", "r²SCAN relaxation and search for lower states of the perfect supercell, in the DFT code (144 atoms): 178 s on 16 vCPUs (AMD EPYC).", "r²SCAN relaxation and search for lower states, in the DFT code, 3 runs (143 atoms): 149 to 696 s each on 16 vCPUs (AMD EPYC, AMD EPYC 9755, Intel Xeon).", "HSEsol relaxation and search for lower states of the perfect supercell, in the DFT code (144 atoms): 58 s on one H100.", "HSEsol relaxation and search for lower states, in the DFT code, 3 runs (143 atoms): 57 to 68 s each on one H100."]}